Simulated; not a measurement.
{"series": "Adsorption of H2S and the thiols, RSH, on Mo(110), with half a layer of O in threefold hollows (2×1)", "what_changes": "the group R", "about": "These values are gathered from the members' own records, and the series may have further members that aren't given here. A pair of members is compared in the methods that have both. The methods disagree on it if two put it in opposite orders, each by more than any stated margin, and it's otherwise too close to tell if one is within that margin. Signs are counted likewise. A percentage is null where the mean size is within the margin. Agreement between methods doesn't show that they're right.", "quantities": [{"quantity": "adsorption energy, in eV", "methods_and_checks": ["Plane-wave PAW DFT, with one adsorbate in a periodic slab's cell. A learned potential proposed the poses, r²SCAN+rVV10 relaxed the best, and the other functionals took its lowest structure, which they relaxed again on metals and left as it was elsewhere, so another form may be lower in them. Each value is for the lowest structure found in which the adsorbate stays whole, counted from the clean slab and the free adsorbate, and is negative for binding. A member that reacted in every start, or in effect in its lowest structure, is missing. Reactions weren't searched for and no barrier was calculated, so a member with no remark on a lower product may be only metastable too. Members can also differ in their cell, as each one's coverage shows, and unlike surfaces in their slab's thickness and in how fully they're ended."], "members": [{"member": "H2S", "note": "0.9 per nm²; S bonded to the surface's Mo at 2.63 Å; the search also met a lower product of a reaction, at -1.94 eV in r²SCAN+rVV10; its class is unchecked against measurements", "r²SCAN+rVV10": -0.8, "rev-vdW-DF2": -0.74, "vdW-DF2": -0.49, "RPBE": -0.16}, {"member": "MeSH", "note": "0.9 per nm²; S bonded to the surface's Mo at 2.58 Å, hydrogen-bonded; the search also met a lower product of a reaction, at -2.30 eV in r²SCAN+rVV10; its class is unchecked against measurements", "r²SCAN+rVV10": -1.17, "rev-vdW-DF2": -1.07, "vdW-DF2": -0.76, "RPBE": -0.3}, {"member": "EtSH", "note": "0.9 per nm²; S bonded to the surface's Mo at 2.45 Å; the search also met a lower product of a reaction, at -2.38 eV in r²SCAN+rVV10; its class is unchecked against measurements", "r²SCAN+rVV10": -1.23, "rev-vdW-DF2": -1.11, "vdW-DF2": -0.79}, {"member": "BuSH", "note": "0.9 per nm²; S bonded to the surface's Mo at 2.59 Å; the search also met a lower product of a reaction, at -2.54 eV in r²SCAN+rVV10; its class is unchecked against measurements", "r²SCAN+rVV10": -1.45, "rev-vdW-DF2": -1.3, "vdW-DF2": -0.96}, {"member": "HexSH", "note": "0.9 per nm²; S bonded to the surface's Mo at 2.43 Å; the search also met a lower product of a reaction, at -2.77 eV in r²SCAN+rVV10; its class is unchecked against measurements", "r²SCAN+rVV10": -1.63, "rev-vdW-DF2": -1.43, "vdW-DF2": -1.02}, {"member": "PhSH", "note": "0.9 per nm²; S bonded to the surface's Mo at 2.63 Å; its class is unchecked against measurements", "r²SCAN+rVV10": -1.39, "rev-vdW-DF2": -1.23, "vdW-DF2": -0.93}], "agreement": {"margin": 0.05, "all methods": {"on_each_member's_sign": {"agree": 6, "disagree": 0}, "on_each_pair's_order": {"agree": 13, "disagree": 0, "too_close_to_tell": 2}}, "rev-vdW-DF2 against r²SCAN+rVV10": {"on_each_member's_sign": {"agree": 6, "disagree": 0}, "on_each_pair's_order": {"agree": 14, "disagree": 0, "too_close_to_tell": 1}, "mean_difference": 0.132, "mean_absolute_difference_as_percent_of_the_mean_size": 10.3, "mean_absolute_difference_in_changes_between_members_as_percent_of_their_mean_size": 17.7}, "vdW-DF2 against r²SCAN+rVV10": {"on_each_member's_sign": {"agree": 6, "disagree": 0}, "on_each_pair's_order": {"agree": 13, "disagree": 0, "too_close_to_tell": 2}, "mean_difference": 0.453, "mean_absolute_difference_as_percent_of_the_mean_size": 35.5, "mean_absolute_difference_in_changes_between_members_as_percent_of_their_mean_size": 34.2}, "RPBE against r²SCAN+rVV10": {"on_each_member's_sign": {"agree": 2, "disagree": 0}, "on_each_pair's_order": {"agree": 1, "disagree": 0}, "mean_difference": 0.755, "mean_absolute_difference_as_percent_of_the_mean_size": 76.6, "mean_absolute_difference_in_changes_between_members_as_percent_of_their_mean_size": 62.2}}}]}